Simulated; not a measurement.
{"formula": "YNiZn4", "space_group": "P-6m2", "property": "Bader charges", "method": {"name": "r²SCAN, with Bader's analysis of the density", "program": "our DFT code", "known_error": "In our tests on over 100 crystals, our DFT code's and VASP's mean charges of an element differed by 0.01 e in the median, and by about 0.3 e at most, in perchlorates, where our DFT code's match a calculation with all the electrons."}, "notes": ["A Bader charge is not an oxidation state: in a salt it's usually smaller, and in an alloy it also counts how the atoms share the space.", "Our own script averages the atoms' charges, and gives any maximum of the density on a bond between two like atoms of a non-metal or metalloid to those atoms.", "Electrons between the atoms, as in an electride, count as an atom's unless the density has a maximum there."], "structure": {"cell": {"a": 5.128, "c": 4.15}, "sites": [["Y", "1a", 0, 0, 0], ["Ni", "1c", "1/3", "2/3", 0], ["Zn", "1e", "2/3", "1/3", 0], ["Zn", "3k", 0.4964, 0.5036, 0.5]], "relaxed_in": "r²SCAN", "starting_structure": "a guess, made by putting other elements into another crystal's structure, and relaxing or resizing it with learned potentials"}, "values": {"mean_charges_e": {"Y": 1.66, "Ni": -0.63, "Zn": -0.26}, "mean_basin_volumes_Å3": {"Y": 16.0, "Ni": 15.5, "Zn": 15.8}}, "ground_state": {"method": "r²SCAN", "program": "our DFT code", "energy_above_hull_meV_per_atom": 6, "magnetic_order": "none"}, "run_times": {"this_property": ["Our DFT code, r²SCAN single point with Bader charges (6 atoms, 1,200 k-points): 33 s on 4 vCPUs (AMD EPYC)."]}}